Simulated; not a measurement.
{"series": "Wet etching by HO₂⁻, as an oxidant, with 3 further water molecules: A bond across the dimer of a nine-atom cage cut from Si(100) and capped with H", "what_changes": "the centre's groups", "about": "These values are gathered from the members' own records, and the series may have further members that aren't given here. A pair of members is compared in the methods that have both. The methods disagree on it if two put it in opposite orders, each by more than any stated margin, and it's otherwise too close to tell if one is within that margin. Signs are counted likewise. A percentage is null where the mean size is within the margin. Agreement between methods doesn't show that they're right.", "quantities": [{"quantity": "the free-energy barrier at 25 °C, in kJ/mol, as the largest rise from the separate reactants, their complex or an intermediate", "methods_and_checks": ["Each cluster is a free molecule, whose name gives the bond that breaks after a dash, or as atoms 1 and 2 of its SMILES, and one step's rate isn't a film's etch rate. The functionals' values are def2-TZVPD single points by PySCF 2.15.1, in SMD water unless another continuum is named, on B3LYP-D4's structures, which a learned potential proposed, and with B3LYP-D4's vibrations. Any CCSD(T) is Psi4 1.11's DLPNO, with MP2's correction to the basis limit and ωB97M-V's solvation. The separate reactants are the cluster alone, and the etchant with its waters, each at 1 mol/L but for water, which is pure. Every method's barrier is along the path whose top is the lowest found by ωB97M-V, though it may start from a minimum beside that path, and every method's highest free energy is on that same path, which needn't be the lowest by the other methods. These calculations missed their check against measurements. ωB97M-V's barriers are 13 kJ/mol (17%) off on average for molecules in water, and order 49 of 53 clearly different pairs rightly, but its differences are about as far off as the measured ones are large. Against films' etch rates it's 27 kJ/mol (30%) off for Si, Ge and their compounds, and 44 (54%) too low for metals' oxides. It orders only 24 of 35 clear pairs of films rightly, and wrongly makes nitride faster than silica in dilute HF, and Ge slower than Si in H₂O₂.", "In our oxidations by peroxides, ωB97M-V is on average 14 kJ/mol (about 12% of the barrier) above CCSD(T) at 100 highest saddles whose O–O is over 1.7 Å, by up to 49, but on average level with it at 292 shorter ones. So a barrier with a long O–O is probably too high, and its choice between two mechanisms with unlike O–O lengths is unreliable.", "The products' complex is the lowest oxidised form that was found, which may lie further steps beyond the last saddle."], "members": [{"member": "SiH–Si across the dimer of a nine-atom cage cut from Si(100) and capped with H", "note": "Oxidation in several steps.", "ωB97M-V": 56.7, "PBE0-D3(BJ)": 50.7, "r²SCAN-D4": 42.7, "LC-ωPBE-D3(BJ)": 84.4, "ωB97M-V in C-PCM": 52.6}, {"member": "Si(OH)–Si across the dimer of a nine-atom cage cut from Si(100) and capped with H", "note": "Oxidation in several steps. Its record lists a doubt.", "ωB97M-V": 33.9, "PBE0-D3(BJ)": 44.7, "r²SCAN-D4": 37.9, "LC-ωPBE-D3(BJ)": 55.1, "ωB97M-V in C-PCM": 34.5}, {"member": "SiF–Si across the dimer of a nine-atom cage cut from Si(100) and capped with H", "note": "Oxidation in several steps. Its record lists a doubt.", "PBE0-D3(BJ)": 43.8, "r²SCAN-D4": 38.3, "LC-ωPBE-D3(BJ)": 44.2, "ωB97M-V in C-PCM": 45.8}]}, {"quantity": "the path's highest free energy above the separate reactants at 25 °C, in kJ/mol", "methods_and_checks": ["Each cluster is a free molecule, whose name gives the bond that breaks after a dash, or as atoms 1 and 2 of its SMILES, and one step's rate isn't a film's etch rate. The functionals' values are def2-TZVPD single points by PySCF 2.15.1, in SMD water unless another continuum is named, on B3LYP-D4's structures, which a learned potential proposed, and with B3LYP-D4's vibrations. Any CCSD(T) is Psi4 1.11's DLPNO, with MP2's correction to the basis limit and ωB97M-V's solvation. The separate reactants are the cluster alone, and the etchant with its waters, each at 1 mol/L but for water, which is pure. Every method's barrier is along the path whose top is the lowest found by ωB97M-V, though it may start from a minimum beside that path, and every method's highest free energy is on that same path, which needn't be the lowest by the other methods. These calculations missed their check against measurements. ωB97M-V's barriers are 13 kJ/mol (17%) off on average for molecules in water, and order 49 of 53 clearly different pairs rightly, but its differences are about as far off as the measured ones are large. Against films' etch rates it's 27 kJ/mol (30%) off for Si, Ge and their compounds, and 44 (54%) too low for metals' oxides. It orders only 24 of 35 clear pairs of films rightly, and wrongly makes nitride faster than silica in dilute HF, and Ge slower than Si in H₂O₂.", "In our oxidations by peroxides, ωB97M-V is on average 14 kJ/mol (about 12% of the barrier) above CCSD(T) at 100 highest saddles whose O–O is over 1.7 Å, by up to 49, but on average level with it at 292 shorter ones. So a barrier with a long O–O is probably too high, and its choice between two mechanisms with unlike O–O lengths is unreliable.", "The products' complex is the lowest oxidised form that was found, which may lie further steps beyond the last saddle."], "members": [{"member": "SiH–Si across the dimer of a nine-atom cage cut from Si(100) and capped with H", "ωB97M-V": 56.7, "PBE0-D3(BJ)": 50.7, "r²SCAN-D4": 42.7, "LC-ωPBE-D3(BJ)": 84.4, "ωB97M-V in C-PCM": 52.6}, {"member": "Si(OH)–Si across the dimer of a nine-atom cage cut from Si(100) and capped with H", "ωB97M-V": 26.7, "PBE0-D3(BJ)": 33.4, "r²SCAN-D4": 23.5, "LC-ωPBE-D3(BJ)": 50.8, "ωB97M-V in C-PCM": 23.1}, {"member": "SiF–Si across the dimer of a nine-atom cage cut from Si(100) and capped with H", "PBE0-D3(BJ)": 43.8, "r²SCAN-D4": 38.3, "LC-ωPBE-D3(BJ)": 44.2, "ωB97M-V in C-PCM": 45.8}]}]}